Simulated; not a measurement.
{"material": "Pnma HfSi(001) on C2/m Gd₃BiO₃(001)", "family": "metals on semiconductors and insulators", "design": {"substrate": "Gd3BiO3", "film": "HfSi", "fit": 1}, "method": "One abrupt interface between two stoichiometric slabs in vacuum, at 0 K, with the film strained to the substrate. Indices are on the axes of each space group's standard setting. Each crystal was relaxed beforehand in r²SCAN+rVV10 in VASP. The learned potential PET-MAD ranked its faces and endings, and with D3 chose the arrangement, and but for magnetic metals and some other magnets set the film's thinning and inner displacements and each slab's far face, which DFT holds as they are. r²SCAN+rVV10 in our DFT code (PAW, 480 eV, dipole correction) relaxed up to 6 Å on each side of the interface, and the same atoms of each slab alone, for up to three pairs of endings. The values are those of the pair with the highest work of separation less the cost of its two cuts, which is the potential's less what the bare slabs gain in DFT. Band edges are those of the unstrained bulk crystals in HSE06, plus any spin–orbit shift from r²SCAN in VASP, lined up by the atoms' potentials in each slab's middle, and followed to the interface along any field there.", "check_against_measurements": {"summary": "The barriers were compared with published measurements on 249 pairs, whatever face was measured and with a pair's two barriers related by its measured gap, and were 0.45 eV off for electrons and 0.53 for holes (root mean square), with the largest misses on wide gaps. Their differences between two substrates under one metal beat predicting none, though for electrons only narrowly without the gaps of over 5 eV, but those between two metals on one substrate didn't: they were 0.44 eV off against 0.38, though 70% of those measured at 0.2 eV or more had the right sign. The works were compared with those of 62 pairs, mostly from liquid drops on ceramics or glass and then raised by 28% (the median by which the solid metals' calculated surface energies exceed their liquids' measured surface tensions), and were 0.76 J/m² too high on average, most of all on nitrides, SiC and diamond, and their differences were worse than predicting none (1.04 against 0.54 J/m²). The dipole is unchecked. Where two metals' barriers were calculated to differ by 0.65 eV or more, the measured difference was typically a third of that, so a ranking of metals is the calculation's, and may not hold in real contacts. The 25 electron barriers that were calculated at 0.6 eV or less, with 1.5 eV or more for holes, were 0.5 eV too low on average. About a fifth of the library was added after this comparison: most of its magnets, ordered alloys and semimetals, every crystal of over 24 atoms, and those with Pr, Nd or a noble gas. Eleven electron barriers with those metals, seven of them Cr's, were then 0.77 eV off, or 0.43 without Cr on BN, which was 2.2 eV too low. Three more were stopped unfinished.", "properties": {"electron barrier": {"bar": "missed, with an error in a change of substrate of 0.63 eV, against a bar of 0.40 and 1.31 for predicting no change", "least_change_taken_as_resolved": "0.65 eV"}, "hole barrier": {"bar": "missed, with an error in a change of substrate of 0.80 eV, against a bar of 0.40 and 1.71 for predicting no change", "least_change_taken_as_resolved": "0.8 eV"}}, "failed": {"a barrier's change between two metals on one substrate": "an error of 0.44 eV, against a bar of 0.40 and 0.38 for predicting no change", "work of separation": "an error in a change of 1.04 J/m², against a bar of 0.45 and 0.54 for predicting no change"}}, "known_limit": "Against measurements of liquid metals on crystals with a gap, this method's works of separation did worse than predicting no change. They are those of ideal, clean faces, and can be many times the measured ones, above all on diamond, SiC and nitrides. Where our DFT code holds a lanthanide's 4f shell in the core, it uses pslibrary's PAW files with an added f projector. That projector was set by agreement with VASP, so a repeat in VASP isn't wholly independent.", "warnings": ["Spin–orbit coupling may close or invert Gd₃BiO₃'s gap, which these edges don't allow for, so they may be out by a few tenths of an eV.", "The 4f electrons of Gd are held in the core, as for a trivalent atom, by pslibrary's PAW files with an added f projector that was set by agreement with VASP.", "Nothing tests how far the two crystals would react in time, or whether this interface could be grown. Other faces, endings or oxygen contents can give very different values."], "caution": "Some of these results are doubtful; see the notes after them.", "substrate": {"formula": "Gd3BiO3", "space_group": "C2/m", "lattice_lengths_A": [13.196, 3.935, 11.794], "face": "(001)", "cells_in_the_ending": 1, "outer_planes_before_relaxing": "Gd, O at 0.3 Å, Bi at 1.2 Å, GdO at 2.5 Å", "on_the_relaxed_bare_face": "each element's outermost atom lies at a depth of 0.0 Å for O, 0.1 Å for Gd and 0.9 Å for Bi", "hse06_gap_eV": 0.62, "r2scan_rvv10_gap_without_spin_orbit_coupling_eV": 0.48, "spin_orbit_coupling_included": true, "bare_ionisation_energy_eV": 2.07, "bare_electron_affinity_eV": 1.45}, "film": {"formula": "HfSi", "space_group": "Pnma", "lattice_lengths_A": [6.853, 3.761, 5.218], "face": "(001)", "cells_in_the_ending": 1, "outer_planes_before_relaxing": "HfSi, HfSi at 1.3 Å, HfSi at 2.6 Å", "on_the_relaxed_bare_face": "each element's outermost atom lies at a depth of 0.0 Å for Si and 0.1 Å for Hf", "note": "The lattice lengths are the unstrained crystal's, and the bare levels the strained film's.", "bare_work_function_eV": 3.77}, "fit": "2 cells of HfSi(001) on 2 of Gd₃BiO₃(001), with [010] along [010], in 51.9 Å² and 124 atoms; the film is strained by +4.6% and −3.7% in the plane and −0.2% along its normal", "values": {"electron_barrier_eV": 0.89, "hole_barrier_eV": -0.27, "work_of_separation_J_per_m2": 1.88, "shortest_distance_across_A": 2.15, "interface_dipole_eV": 1.43}, "standard_errors": {"electron_barrier_eV": 0.27, "hole_barrier_eV": 0.27, "interface_dipole_eV": 0.27}, "definitions": {"electron_barrier_eV": "The substrate's conduction edge less the Fermi level.", "hole_barrier_eV": "The Fermi level less the substrate's valence edge.", "work_of_separation_J_per_m2": "The energy to part the interface into two relaxed slabs, with the film still strained.", "shortest_distance_across_A": "The shortest distance between an atom of the substrate and one of the film.", "interface_dipole_eV": "How far joining raises the film's levels against the substrate's, from where a common vacuum level puts them.", "standard_errors": "Rough allowances for tied endings, a field in a slab, charge in r²SCAN's bands or a semimetal's gap on the k-mesh. They aren't statistical, and leave out the method's own error."}, "search": ["the learned potential PET-MAD, with D3's dispersion, relaxed 32 placings, and has a work of separation of 2.02 J/m² for this one", "Gd₃BiO₃ ends, before relaxing and in one cell of its face, in Gd, O at 0.3 Å, Bi at 1.2 Å, GdO at 2.5 Å", "HfSi ends, before relaxing and in one cell of its face, in HfSi, HfSi at 1.3 Å, HfSi at 2.6 Å", "the potential has no spin, and was given Y in place of Gd"], "other_endings": [], "bonding": "shortest distance across 2.15 Å (Hf–O, the film's atom first); contacts within 1.17 times their covalent radii and 0.7 Å of both atoms' shortest: Hf–O 3.9 per nm² at 2.15 Å, Si–Gd 7.7 per nm² at 3.03 Å, Hf–Gd 3.9 per nm² at 3.51 Å", "structure": {"cell_A": [[3.935, 0.0, 0.0], [0.0, 13.196, 0.0], [0.0, 0.0, 56.0]], "symbols": "Gd O Bi Gd O Gd O O Gd O Gd Bi O Gd Gd O Bi Gd O Gd O O Gd O Gd Bi O Gd Gd O Bi Gd O Gd O O Gd O Gd Bi O Gd Gd O Bi Gd O Gd O O Gd O Gd Bi O Gd Gd O Bi Gd O Gd O O Gd O Gd Bi O Gd Gd O Bi Gd O Gd O O Gd O Gd Bi O Gd Hf Si Si Hf Hf Si Si Hf Hf Si Si Hf Hf Si Si Hf Hf Si Si Hf Hf Si Si Hf Hf Si Si Hf Hf Si Si Hf Hf Si Si Hf Hf Si Si Hf", "substrate_atoms": 84, "positions_from_the_learned_potential_A": [[0.0, 1.03, 6.76], [1.97, 1.95, 6.74], [0.0, 5.16, 7.5], [1.97, 2.95, 8.71], [0.0, 1.73, 8.93], [1.96, 6.31, 9.98], [1.97, 4.03, 10.75], [3.93, 6.43, 11.08], [3.93, 4.16, 11.91], [3.93, 2.18, 12.93], [1.97, 1.04, 13.02], [1.97, 5.29, 14.22], [1.97, 1.72, 15.14], [0.0, 2.79, 15.46], [1.97, 0.07, 16.7], [3.93, 1.14, 17.03], [1.97, 4.17, 17.95], [0.0, 1.82, 19.14], [1.97, 0.68, 19.24], [0.0, 5.3, 20.25], [0.0, 3.0, 21.14], [1.97, 5.5, 21.39], [1.97, 3.21, 22.27], [1.97, 1.22, 23.28], [0.0, 0.09, 23.38], [0.0, 4.34, 24.57], [0.0, 0.76, 25.5], [1.97, 1.84, 25.82], [1.97, 5.71, 27.06], [1.97, 0.19, 27.38], [3.93, 3.21, 28.31], [1.97, 0.86, 29.5], [1.97, 6.33, 29.6], [1.97, 4.35, 30.61], [2.02, 2.08, 31.45], [0.0, 4.5, 31.75], [0.06, 2.21, 32.56], [0.23, 0.21, 33.55], [3.72, 5.65, 33.72], [2.07, 3.34, 34.88], [3.51, 6.34, 35.83], [0.45, 0.89, 35.98], [1.97, 7.63, 6.76], [0.0, 8.55, 6.74], [1.97, 11.76, 7.5], [0.0, 9.55, 8.71], [1.97, 8.33, 8.93], [3.93, 12.91, 9.98], [3.93, 10.63, 10.75], [1.97, 13.03, 11.08], [1.97, 10.76, 11.91], [1.97, 8.77, 12.93], [0.0, 7.64, 13.02], [0.0, 11.89, 14.22], [0.0, 8.31, 15.14], [1.97, 9.39, 15.46], [3.93, 6.67, 16.7], [1.97, 7.74, 17.03], [3.93, 10.76, 17.95], [1.97, 8.41, 19.14], [0.0, 7.28, 19.24], [1.97, 11.9, 20.25], [1.97, 9.6, 21.14], [3.93, 12.1, 21.39], [3.93, 9.8, 22.27], [3.93, 7.82, 23.28], [1.97, 6.69, 23.38], [1.97, 10.94, 24.57], [1.97, 7.36, 25.5], [0.0, 8.43, 25.82], [3.93, 12.31, 27.06], [3.93, 6.79, 27.38], [1.97, 9.81, 28.31], [0.0, 7.46, 29.5], [0.0, 12.93, 29.6], [0.0, 10.94, 30.61], [3.88, 8.67, 31.45], [1.97, 11.1, 31.75], [1.91, 8.8, 32.56], [1.74, 6.8, 33.55], [2.19, 12.25, 33.72], [3.84, 9.94, 34.88], [2.4, 12.93, 35.83], [1.52, 7.49, 35.98], [2.96, 8.28, 49.16], [0.99, 6.54, 49.26], [0.99, 9.91, 48.24], [2.96, 11.77, 48.05], [0.99, 7.46, 46.67], [2.96, 9.32, 46.66], [2.96, 12.6, 45.48], [0.99, 10.74, 45.46], [2.96, 8.43, 44.11], [0.99, 6.57, 44.05], [0.99, 9.87, 42.9], [2.96, 11.73, 42.85], [1.0, 7.43, 41.49], [2.96, 9.3, 41.49], [2.94, 12.6, 40.24], [0.99, 10.76, 40.29], [2.99, 8.47, 38.98], [1.09, 6.55, 38.79], [0.99, 9.81, 37.78], [2.83, 11.67, 37.55], [2.96, 1.68, 49.16], [0.99, 13.14, 49.26], [0.99, 3.31, 48.24], [2.96, 5.17, 48.05], [0.99, 0.86, 46.67], [2.96, 2.72, 46.66], [2.96, 6.0, 45.48], [0.99, 4.15, 45.46], [2.96, 1.83, 44.11], [0.99, 13.17, 44.05], [0.99, 3.27, 42.9], [2.96, 5.13, 42.85], [0.99, 0.83, 41.49], [2.96, 2.7, 41.5], [2.98, 6.0, 40.24], [1.0, 4.16, 40.3], [2.92, 1.87, 38.98], [0.89, 13.15, 38.79], [0.99, 3.21, 37.78], [3.09, 5.07, 37.55]], "relaxed_positions_A": [[0.0, 1.03, 6.76], [1.97, 1.95, 6.74], [0.0, 5.16, 7.5], [1.97, 2.95, 8.71], [0.0, 1.73, 8.93], [1.96, 6.31, 9.98], [1.97, 4.03, 10.75], [3.93, 6.43, 11.08], [3.93, 4.16, 11.91], [3.93, 2.18, 12.93], [1.97, 1.04, 13.02], [1.97, 5.29, 14.22], [1.97, 1.72, 15.14], [0.0, 2.79, 15.46], [1.97, 0.07, 16.7], [3.93, 1.14, 17.03], [1.97, 4.17, 17.95], [0.0, 1.82, 19.14], [1.97, 0.68, 19.24], [0.0, 5.3, 20.25], [0.0, 3.0, 21.14], [1.97, 5.5, 21.39], [1.97, 3.21, 22.27], [1.97, 1.22, 23.28], [0.0, 0.09, 23.38], [0.0, 4.34, 24.57], [0.0, 0.76, 25.5], [1.97, 1.84, 25.82], [1.97, 5.71, 27.06], [1.97, 0.19, 27.38], [3.93, 3.21, 28.31], [1.97, 0.86, 29.5], [1.97, 6.33, 29.6], [1.97, 4.35, 30.61], [2.03, 2.05, 31.46], [-0.01, 4.53, 31.76], [0.06, 2.21, 32.58], [0.2, 0.22, 33.61], [3.74, 5.67, 33.76], [2.05, 3.35, 34.89], [3.53, 6.33, 35.93], [0.42, 0.94, 36.05], [1.97, 7.63, 6.76], [0.0, 8.55, 6.74], [1.97, 11.76, 7.5], [0.0, 9.55, 8.71], [1.97, 8.33, 8.93], [3.93, 12.91, 9.98], [3.93, 10.63, 10.75], [1.97, 13.03, 11.08], [1.97, 10.76, 11.91], [1.97, 8.77, 12.93], [0.0, 7.64, 13.02], [0.0, 11.89, 14.22], [0.0, 8.31, 15.14], [1.97, 9.39, 15.46], [3.93, 6.67, 16.7], [1.97, 7.74, 17.03], [3.93, 10.76, 17.95], [1.97, 8.41, 19.14], [0.0, 7.28, 19.24], [1.97, 11.9, 20.25], [1.97, 9.6, 21.14], [3.93, 12.1, 21.39], [3.93, 9.8, 22.27], [3.93, 7.82, 23.28], [1.97, 6.69, 23.38], [1.97, 10.94, 24.57], [1.97, 7.36, 25.5], [0.0, 8.43, 25.82], [3.93, 12.31, 27.06], [3.93, 6.79, 27.38], [1.97, 9.81, 28.31], [0.0, 7.46, 29.5], [0.0, 12.93, 29.6], [0.0, 10.94, 30.61], [3.88, 8.65, 31.47], [1.97, 11.13, 31.76], [1.9, 8.81, 32.58], [1.77, 6.82, 33.61], [2.16, 12.27, 33.76], [3.85, 9.94, 34.89], [2.37, 12.93, 35.93], [1.55, 7.54, 36.05], [2.96, 8.33, 49.31], [0.99, 6.6, 49.41], [0.99, 9.96, 48.39], [2.96, 11.82, 48.2], [0.99, 7.51, 46.82], [2.96, 9.37, 46.81], [2.96, 12.66, 45.63], [0.99, 10.8, 45.61], [2.96, 8.48, 44.25], [0.99, 6.62, 44.2], [0.99, 9.92, 43.05], [2.96, 11.78, 42.99], [1.0, 7.47, 41.6], [2.96, 9.34, 41.63], [2.94, 12.64, 40.38], [0.98, 10.8, 40.43], [2.96, 8.55, 39.1], [1.06, 6.61, 38.89], [0.96, 9.88, 37.86], [2.81, 11.72, 37.66], [2.96, 1.73, 49.31], [0.99, 13.19, 49.41], [0.99, 3.37, 48.39], [2.96, 5.22, 48.2], [0.99, 0.92, 46.82], [2.96, 2.78, 46.81], [2.96, 6.06, 45.63], [0.99, 4.2, 45.61], [2.96, 1.89, 44.25], [0.99, 13.22, 44.2], [0.99, 3.32, 43.05], [2.96, 5.18, 42.99], [0.98, 0.88, 41.6], [2.96, 2.75, 41.63], [2.97, 6.04, 40.38], [1.0, 4.2, 40.43], [2.95, 1.96, 39.1], [0.91, 13.21, 38.89], [1.02, 3.28, 37.86], [3.1, 5.12, 37.66]], "largest_force_eV_per_A": 0.051}, "notes_on_the_results": {"warnings": ["The Fermi level has reached r²SCAN's own valence band, whose carriers hold it back, so the barriers are less sure. The edges are read just behind the relaxed atoms.", "A negative barrier's size isn't reliable, since the edges were corrected after the charge had settled, and the k-mesh misses the band's extremum. It means that there is little or no barrier, and that the other is about the gap."]}, "run_times": ["structure search with the learned potential PET-MAD and D3 (124 atoms): 192 s on 16 vCPUs (AMD EPYC).", "r²SCAN+rVV10 potentials and edges of a bulk crystal in our DFT code (14 atoms): 13 s on 16 vCPUs (Intel Xeon).", "HSE06 band edges of a bulk crystal in our DFT code (14 atoms): 165 s on 16 vCPUs (Intel Xeon).", "r²SCAN+rVV10 relaxation of a slab in our DFT code, 2 runs (84 to 124 atoms): 626 to 3,441 s each on 16 vCPUs (AMD EPYC).", "r²SCAN+rVV10 single point of a slab in our DFT code (124 atoms): 1,498 s on 60 vCPUs (Intel Xeon).", "r²SCAN+rVV10 single point of a slab in our DFT code (84 atoms): 644 s on 16 vCPUs (AMD EPYC).", "r²SCAN+rVV10 relaxation of a slab in our DFT code (40 atoms): 42 s on 16 vCPUs (AMD EPYC).", "r²SCAN+rVV10 single point of a slab in our DFT code (40 atoms): 58 s on 16 vCPUs (Intel Xeon)."]}